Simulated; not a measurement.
{"title": "Ordered monolayers of R–NH₂ (R = octyl) on bare TiN(100)", "method": "Plane-wave PAW DFT in VASP 6.6.1, at 0 K with no vibrations. rev-vdW-DF2 relaxed the structures, and r²SCAN+rVV10, optB88-vdW and BEEF-vdW are single points on those. The three vdW-DFs use VASP's recommended PAW datasets at 500 eV, and r²SCAN+rVV10 harder ones at 600 eV. The single points have real-space projectors, a dipole correction and on a metal a finer mesh of k-points than the relaxations. Smearing is Gaussian, of 0.15 eV on a metal and otherwise 0.03, and energies are extrapolated to none. At each density, rigid molecules with extended chains were packed from random starts, the learned potential PET-MAD-S with D3 relaxed and varied the best of those, and DFT relaxed the lowest few. The free molecule is the lowest of up to four conformers, with its chain extended.", "known_errors": "This kind of calculation missed our marks against measured monolayers, each of which was compared at its measured density, or else at the one with the lowest energy per molecule. For 33 layers the change of work function was off by 0.5 to 0.6 eV (69 to 87%, by the functional), mostly too negative, which is about as poor as guessing one value. Only 8 of those were measured from a clean face, and there rev-vdW-DF2 was off by 0.4 eV (56%). The tilts of 22 were off by 23° (109%), mostly too large. The thicknesses of 13 were off by 18%, and the densities of 18 by 19%, both mostly too small. The energies are unchecked. A second, harder search of 55 random layers found a packing over 0.1 eV lower for 3 of them, by up to 0.3 eV (16%). It moved their changes of work function, which depend strongly on the packing, by about 0.14 eV (12%) on average, and by up to 1.6 eV. Finer k-points moved 16 layers' energies by at most 0.02 eV (0.3% on average). The layer is a perfect crystal with at most three molecules in its cell, on a flat face. So small a cell can space the heads unevenly, which overstates a layer's crowding. A real layer has disordered chains, domains and pinholes, and may rebuild the face, as thiolates do on Cu, Ag and Au by binding adatoms. The search started from the stated form of the head, with acidic protons free to move, so another form may be lower. No barrier to forming the layer, or to its falling apart, was calculated. The energies leave out the entropy that a gas loses on binding, and any solvent, so they don't by themselves say which density forms. ", "face": {"name": "bare TiN(100)", "made": "The slab was cut from the bulk crystal, with 4 atomic layers. The lowest 2 are held at the bulk's places. It keeps the lattice constants of r²SCAN+rVV10, and was relaxed again in each layer's own cell."}, "molecule": {"formula": "C₈H₁₉N", "smiles": "NCCCCCCCC", "R": "octyl"}, "equation": "R–NH₂ → RNH₂*", "notation": "* marks what is on the face, and a negative energy is downhill from the clean face and the gas. A tilt is from the face's normal, and the thickness runs from the clean face's highest atom to each molecule's highest, both other than H, and is averaged over the cell's molecules. The change of work function is that of the vacuum level over the face, against that under the slab.", "layers": [{"molecules_per_nm²": 4.48, "area_per_molecule_Å²": 22.3, "molecules_in_the_cell": 2, "k_points": "6×6", "energy_of_the_equation_per_molecule_eV": {"rev-vdW-DF2": -1.41, "r²SCAN+rVV10": -1.5, "optB88-vdW": -1.71, "BEEF-vdW": -1.02}, "energy_per_area_in_rev-vdW-DF2_eV_per_nm²": -6.3, "change_of_work_function_eV": {"rev-vdW-DF2": -1.55, "r²SCAN+rVV10": -1.63, "optB88-vdW": -1.57}, "work_function_of_the_clean_slab_eV": {"rev-vdW-DF2": 3.19, "r²SCAN+rVV10": 2.78, "optB88-vdW": 3.18, "BEEF-vdW": 3.14}, "tilt_of_each_tail_degrees": [34, 35], "thickness_Å": 10.6, "gauche_bonds_within_the_cell's_tails": 0, "each_molecule's_bonds_to_the_face_Å": ["N–Ti 2.33", "N–Ti 2.31"], "packings_relaxed_with_the_potential": 80, "DFT's_other_packings_above_it_eV_per_molecule": [0.04, 0.05]}, {"molecules_per_nm²": 3.74, "area_per_molecule_Å²": 26.8, "molecules_in_the_cell": 1, "k_points": "7×10", "energy_of_the_equation_per_molecule_eV": {"rev-vdW-DF2": -1.42, "r²SCAN+rVV10": -1.59, "optB88-vdW": -1.74, "BEEF-vdW": -0.85}, "energy_per_area_in_rev-vdW-DF2_eV_per_nm²": -5.3, "change_of_work_function_eV": {"rev-vdW-DF2": -1.58, "r²SCAN+rVV10": -1.59, "optB88-vdW": -1.58}, "work_function_of_the_clean_slab_eV": {"rev-vdW-DF2": 3.2, "r²SCAN+rVV10": 2.79, "optB88-vdW": 3.2, "BEEF-vdW": 3.15}, "tilt_of_each_tail_degrees": [54], "thickness_Å": 8.2, "gauche_bonds_within_the_cell's_tails": 0, "each_molecule's_bonds_to_the_face_Å": ["N–Ti 2.32"], "packings_relaxed_with_the_potential": 69, "DFT's_other_packings_above_it_eV_per_molecule": [0.0, 0.0]}, {"molecules_per_nm²": 3.2, "area_per_molecule_Å²": 31.2, "molecules_in_the_cell": 2, "k_points": "5×6", "energy_of_the_equation_per_molecule_eV": {"rev-vdW-DF2": -1.5, "r²SCAN+rVV10": -1.61, "optB88-vdW": -1.81, "BEEF-vdW": -1.1}, "energy_per_area_in_rev-vdW-DF2_eV_per_nm²": -4.8, "change_of_work_function_eV": {"rev-vdW-DF2": -1.44, "r²SCAN+rVV10": -1.4, "optB88-vdW": -1.44}, "work_function_of_the_clean_slab_eV": {"rev-vdW-DF2": 3.19, "r²SCAN+rVV10": 2.79, "optB88-vdW": 3.19, "BEEF-vdW": 3.15}, "tilt_of_each_tail_degrees": [56, 56], "thickness_Å": 7.9, "gauche_bonds_within_the_cell's_tails": 0, "each_molecule's_bonds_to_the_face_Å": ["N–Ti 2.32", "N–Ti 2.31"], "packings_relaxed_with_the_potential": 80, "DFT's_other_packings_above_it_eV_per_molecule": [0.03, 0.05]}], "between_the_densities": {"molecules_per_nm²_with_the_lowest_energy_per_molecule": {"rev-vdW-DF2": 3.2, "r²SCAN+rVV10": 3.2, "optB88-vdW": 3.2, "BEEF-vdW": 3.2}, "one_density_is_within_0.05_eV_of_the_lowest_in_every_method": true, "energy_of_each_added_molecule_eV": {"from 3.20 to 3.74 per nm²": {"rev-vdW-DF2": -0.9, "r²SCAN+rVV10": -1.4, "optB88-vdW": -1.4, "BEEF-vdW": 0.6}, "from 3.74 to 4.48 per nm²": {"rev-vdW-DF2": -1.3, "r²SCAN+rVV10": -1.1, "optB88-vdW": -1.6, "BEEF-vdW": -1.9}}, "note": "An added molecule's energy is a small difference between two layers, which magnifies their errors several times."}, "structure_of_one_layer": {"molecules_per_nm²": 4.48, "cell_Å": [[5.799, 3.314, 0.0], [-3.314, 5.799, 0.0], [0.0, 0.0, 36.0]], "atoms_Å": ["Ti -0.41 2.07 1.00 held", "N 1.66 2.49 1.00 held", "Ti 1.66 2.49 3.11 held", "N 3.73 2.90 3.11 held", "Ti 3.73 2.88 5.22", "N -0.00 0.01 5.24", "Ti -0.00 0.01 7.23", "N 2.90 7.04 7.39", "Ti 1.24 4.56 1.00 held", "N 3.31 4.97 1.00 held", "Ti 3.31 4.97 3.11 held", "N -0.41 2.07 3.11 held", "Ti -0.42 2.09 5.23", "N 1.66 2.48 5.24", "Ti 1.65 2.48 7.23", "N -1.26 6.22 7.42", "Ti 2.90 7.04 1.00 held", "N -0.83 4.14 1.00 held", "Ti -0.83 4.14 3.11 held", "N 1.24 4.56 3.11 held", "Ti 1.22 4.58 5.24", "N 3.31 4.97 5.25", "Ti 3.31 4.96 7.23", "N 3.72 2.91 7.38", "Ti -1.24 6.21 1.00 held", "N 0.83 6.63 1.00 held", "Ti 0.83 6.63 3.11 held", "N 2.90 7.04 3.11 held", "Ti 2.90 7.04 5.24", "N -0.83 4.14 5.24", "Ti -0.82 4.13 7.32", "N -0.41 2.06 7.39", "Ti 3.73 2.90 1.00 held", "N 0.00 0.00 1.00 held", "Ti 0.00 0.00 3.11 held", "N -1.24 6.21 3.11 held", "Ti -1.23 6.19 5.24", "N 0.83 6.63 5.24", "Ti 0.82 6.64 7.32", "N 1.25 4.55 7.40", "N -0.91 3.91 9.63", "C 0.27 3.47 10.40", "C 0.23 3.86 11.88", "C 1.60 3.80 12.56", "C 1.58 4.39 13.97", "C 2.96 4.51 14.61", "C 2.93 5.12 16.01", "C 4.31 5.22 16.66", "C 4.28 5.83 18.06", "H -1.67 3.23 9.70", "H -1.27 4.80 10.00", "H 1.17 3.91 9.92", "H 0.36 2.38 10.27", "H -0.14 4.91 11.96", "H -0.50 3.24 12.42", "H 2.33 4.36 11.95", "H 1.96 2.75 12.59", "H 1.11 5.39 13.94", "H 0.92 3.77 14.62", "H 3.43 3.51 14.66", "H 3.61 5.12 13.96", "H 2.26 4.52 16.66", "H 2.47 6.13 15.96", "H 4.97 5.83 16.00", "H 4.76 4.22 16.70", "H 3.66 5.23 18.74", "H 3.85 6.85 18.04", "H 5.29 5.91 18.49", "N 0.80 6.75 9.63", "C 1.39 7.91 10.33", "C 1.76 7.63 11.78", "C 2.50 8.79 12.45", "C 3.00 8.45 13.85", "C 3.82 9.57 14.49", "C 4.33 9.22 15.89", "C 5.13 10.35 16.54", "C 5.61 10.03 17.95", "H 1.28 5.88 9.89", "H -0.20 6.66 9.85", "H 0.69 8.75 10.24", "H 2.30 8.20 9.77", "H 0.84 7.39 12.36", "H 2.40 6.73 11.82", "H 1.84 9.68 12.49", "H 3.36 9.09 11.81", "H 2.14 8.21 14.50", "H 3.61 7.53 13.80", "H 4.69 9.80 13.84", "H 3.21 10.49 14.54", "H 4.95 8.31 15.85", "H 3.47 8.97 16.54", "H 4.52 11.27 16.55", "H 6.01 10.58 15.89", "H 6.23 9.12 17.96", "H 4.75 9.85 18.62", "H 6.20 10.85 18.38"]}, "run_times": ["rev-vdW-DF2 relaxation of a molecule in VASP, with the learned potential PET-MAD-S choosing the steps, 2 runs (28 atoms): 209 to 240 s each on 32 vCPUs (AMD EPYC, Intel Xeon).", "single points of a molecule in VASP, in rev-vdW-DF2, optB88-vdW, BEEF-vdW (28 atoms): 288 s on 32 vCPUs (AMD EPYC).", "single points of a molecule in VASP, in r²SCAN+rVV10 (28 atoms): 267 s on 32 vCPUs (AMD EPYC).", "search over packings with the learned potential PET-MAD-S and D3, 2 runs (96 to 112 atoms): 477 to 489 s each on 32 vCPUs (AMD EPYC).", "rev-vdW-DF2 relaxation in VASP, with the learned potential PET-MAD-S choosing the steps, 11 runs (52 to 112 atoms): 664 to 3,824 s each on 32 vCPUs (AMD EPYC, Intel Xeon).", "rev-vdW-DF2 relaxation in VASP, with the learned potential PET-MAD-S choosing the steps, 5 runs (24 to 40 atoms): 1,026 to 2,972 s each on 16 vCPUs (AMD EPYC, Intel Xeon).", "single points in VASP, in rev-vdW-DF2, optB88-vdW, BEEF-vdW, 5 runs (52 to 112 atoms): 2,273 to 5,173 s each on 32 vCPUs (AMD EPYC).", "single points in VASP, in rev-vdW-DF2, optB88-vdW, BEEF-vdW, 3 runs (24 to 40 atoms): 2,056 to 4,457 s each on 16 vCPUs (AMD EPYC).", "single points in VASP, in r²SCAN+rVV10, 6 runs (24 to 112 atoms): 2,688 to 11,643 s each on 32 vCPUs (AMD EPYC, Intel Xeon).", "single points in VASP, in rev-vdW-DF2, with spin, 3 runs (52 to 112 atoms): 769 to 6,416 s each on 32 vCPUs (AMD EPYC).", "search over packings with the learned potential PET-MAD-S and D3 (52 atoms): 260 s on 16 vCPUs (AMD EPYC)."]}